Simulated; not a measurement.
{"formula": "Gd2Pd2O5", "space_group": "P4_2/m", "property": "effective masses", "method": {"name": "r²SCAN without spin–orbit coupling or phonons, as the bare bands' conductivity masses, averaged over each edge's carriers at 300 K", "program": "The DFT code and BoltzTraP2 26.3.1", "known_error": "We have no test on magnets or on bands as narrow as its holes', whose masses depend strongly on the functional, and whose real carriers often hop as small polarons."}, "notes": ["A carrier's mass is the harmonic mean over directions.", "The distance to the next band is the least at one k-point, among the states within 0.1 eV of the edge.", "Spin–orbit coupling on its heavy atoms can change the masses markedly.", "The moments are held in their order, which a real crystal may have lost at 300 K. Another order, even of nearly the same energy, can halve or double a heavy mass.", "The remaining notes are on the crystal's structure and ground state.", "The gap in r²SCAN is typically 20 to 30% too narrow, by our tests.", "r²SCAN can choose the wrong magnetic order, or give one to a crystal that really has none."], "caution": "Some of these results are doubtful; see the notes after them.", "values": {"electron_mass_mₑ": 1.7, "electron_masses_by_direction_mₑ": {"in the ab plane": 2.0, "along c": 1.2}, "electron_density_of_states_mass_mₑ": 1.6, "effective_density_of_conduction_states_at_300_K_per_cm3": 4.9e+19, "conduction_bottom_at": "Γ", "distance_to_the_next_conduction_band_of_its_spin_eV": 0.97, "hole_mass_mₑ": 3.8, "hole_masses_by_direction_mₑ": {"in the ab plane": 4.0, "along c": 3.6}, "hole_density_of_states_mass_mₑ": 5.1, "effective_density_of_valence_states_at_300_K_per_cm3": 2.9e+20, "valence_top_at": "X", "distance_to_the_next_valence_band_of_its_spin_eV": 0.05}, "structure": {"cell": {"a": 6.472, "c": 5.507}, "sites": [["Gd", "4j", 0.1046, 0.2583, 0], ["Pd", "4j", 0.4043, 0.6997, 0], ["O", "2e", 0, 0, 0.25], ["O", "8k", 0.1919, 0.6029, 0.2417]], "relaxed_in": "r²SCAN", "starting_structure": "a guess, made by putting other elements into another crystal's structure, and relaxing or resizing it with learned potentials"}, "ground_state": {"method": "r²SCAN", "program": "dft", "energy_above_hull_meV_per_atom": 0, "magnetic_order": "antiferromagnetic"}, "notes_on_the_results": {"notes": ["The gap of these bands, 1.53 eV, is well under HSE06's, 2.95, so their edges may be other states than the real ones, or have other shapes."]}, "run_times": {"this_property": ["r²SCAN single point with band energies, 5 runs (18 atoms, 160 k-points, spin-polarised): from 61 s (bands at 320 k-points) to 96 s (bands at 206 k-points) on 16 vCPUs (Intel Xeon), summing to 6.7 min.", "BoltzTraP2, band interpolation and Boltzmann transport (18 atoms, 12 bands, 537 irreducible k-points): 8 s on 4 vCPUs (AMD EPYC).", "Together these used 1.8 vCPU-hours."]}}